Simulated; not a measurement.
{"formula": "Ba2AlS4", "space_group": "P-1", "property": "effective masses", "method": {"name": "r²SCAN+rVV10 without spin–orbit coupling or phonons, as the bare bands' conductivity masses, averaged over each edge's carriers at 300 K", "program": "The DFT code and BoltzTraP2 26.3.1", "known_error": "In our tests against HSE06 with spin–orbit coupling, r²SCAN's mean masses were 8% off for the electrons of 12 semiconductors and 13% off for the holes of nine, which were mostly too light."}, "notes": ["A carrier's mass is the harmonic mean over directions.", "The distance to the next band is the least at one k-point, among the states within 0.1 eV of the edge.", "Values are capped at 50 mₑ. A heavier mass is only rough, and the interpolation's noise can make it far too light.", "Coordinates of k are in the reciprocal axes of the conventional cell.", "The remaining notes are on the crystal's structure and ground state.", "The gap in r²SCAN+rVV10 is typically 20 to 30% too narrow, by our tests."], "structure": {"cell": {"a": 6.19, "b": 9.874, "c": 12.732, "alpha": 104.14, "beta": 90.32, "gamma": 91.25}, "sites": [["Ba", "2i", 0.2361, 0.0753, 0.384], ["Ba", "2i", 0.2502, 0.4209, 0.1026], ["Ba", "2i", 0.255, 0.9017, 0.853], ["Ba", "2i", 0.2567, 0.6239, 0.4735], ["Al", "2i", 0.1779, 0.8023, 0.1182], ["Al", "2i", 0.3188, 0.2021, 0.6965], ["S", "2i", 0.076, 0.3456, 0.3127], ["S", "2i", 0.1849, 0.2313, 0.8648], ["S", "2i", 0.235, 0.3305, 0.584], ["S", "2i", 0.2455, 0.0231, 0.1155], ["S", "2i", 0.2555, 0.6486, 0.9647], ["S", "2i", 0.2677, 0.9717, 0.6117], ["S", "2i", 0.3182, 0.7469, 0.2682], ["S", "2i", 0.4159, 0.3446, 0.3136]], "relaxed_in": "r²SCAN+rVV10", "starting_structure": "a guess, made by putting other elements into another crystal's structure, and relaxing or resizing it with learned potentials"}, "values": {"electron_mass_mₑ": 0.91, "electron_masses_by_direction_mₑ": {"along a": 0.33, "at 6° from b": 7.0, "at 6° from the normal to the ab plane": 12}, "electron_density_of_states_mass_mₑ": 2.5, "effective_density_of_conduction_states_at_300_K_per_cm3": 1e+20, "conduction_bottom_at": "zone-boundary point k = (0.5, 0, 0)", "distance_to_the_next_conduction_band_eV": 0.0, "hole_mass_mₑ": 1.8, "hole_masses_by_direction_mₑ": {"at 3° from b": 0.98, "at 3° from the normal to the bc plane": 1.5, "normal to the ab plane": "over 50"}, "hole_density_of_states_mass_mₑ": 3.6, "effective_density_of_valence_states_at_300_K_per_cm3": 1.7e+20, "valence_top_at": "zone-boundary point k = (0.5, 0, −0.5)", "distance_to_the_next_valence_band_eV": 0.0}, "ground_state": {"method": "r²SCAN+rVV10", "program": "dft", "energy_above_hull_meV_per_atom": 0, "magnetic_order": "none"}, "notes_on_the_results": {"notes": ["The valence band comes within 0.02 eV of its top at the zone-boundary point k = (0.5, 0, 0) too.", "Holes, whose edge lies at the zone-boundary point k = (0.5, 0, −0.5): 0.98 mₑ at 3° from b, 1.54 at 3° from the normal to the bc plane and 100 normal to the ab plane, with a harmonic mean of 1.79. Their band comes within 0.02 eV of that edge at the zone-boundary point k = (0.5, 0, 0), where the gap counts as direct. Their density-of-states mass, with all bands and valleys, is 3.64 mₑ. At the edge's own wavevector, the next band lies 0.01 eV lower. Among the states within 0.1 eV of the edge, that vertical distance falls to zero."]}, "run_times": {"this_property": ["r²SCAN+rVV10 single point with band energies, 6 runs (28 atoms, 18 k-points): from 27 s (bands at 43 k-points) to 88 s (bands at 320 k-points) on 16 vCPUs (AMD EPYC), summing to 6.0 min.", "BoltzTraP2, band interpolation and Boltzmann transport (28 atoms, 6 bands, 594 irreducible k-points): 17 s on 4 vCPUs (Intel Xeon).", "Together these used 97 vCPU-minutes."]}}